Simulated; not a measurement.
{"formula": "Sr3LaCu2O8", "space_group": "Amm2", "property": "pair of antisites", "of": {"defect": "La and Sr on each other's sites", "charge": 0}, "method": {"name": "r²SCAN supercell, relaxed in a fixed cell", "program": "dft", "known_error": "It wasn't checked against measurement; in our tests larger cells changed it by up to 0.52 eV, and may change it by more where the two atoms aren't neighbours or leave their sites."}, "notes": ["Two nearby atoms of unlike elements, from among Cu, La and Sr, were exchanged in a supercell of 84 atoms that repeats every 10.9 Å, and all atoms were relaxed in the fixed cell.", "An element's sites are numbered in the order in which the structure lists them."], "caution": "Some of these results are doubtful; see the notes after them.", "structure": {"cell": {"a": 5.446, "b": 5.45, "c": 12.276}, "sites": [["Sr", "2a", 0, 0, 0], ["Sr", "2a", 0, 0, 0.2795], ["Sr", "2b", 0.5, 0, 0.4963], ["La", "2b", 0.5, 0, 0.7763], ["Cu", "2a", 0, 0, 0.637], ["Cu", "2b", 0.5, 0, 0.1363], ["O", "2a", 0, 0, 0.4804], ["O", "2a", 0, 0, 0.7971], ["O", "2b", 0.5, 0, 0.296], ["O", "2b", 0.5, 0, 0.9719], ["O", "8f", 0.2543, 0.2465, 0.6405]], "relaxed_in": "r²SCAN", "starting_structure": "a guess, made by putting other elements into another crystal's structure, and relaxing or resizing it with learned potentials"}, "values": {"energy_to_exchange_two_nearby_atoms_eV": -0.07}, "ground_state": {"method": "r²SCAN", "program": "dft", "energy_above_hull_meV_per_atom": 11, "magnetic_order": "none"}, "notes_on_the_results": {"notes": ["Those differ slightly, which adds to the error of any difference between the runs, and can by itself fail a check.", "The cheapest pair is La–Sr3 (3.44 Å), whose exchange takes −0.07 eV. Since that is below zero, the crystal is lower with some atoms exchanged than in this order.", "The mean distance to the atoms that were nearest to each site goes from 2.50 to 2.56 Å with Sr on La's site (5 O) and from 2.64 to 2.58 Å with La on Sr3's site (9 O, which end at 2.41 to 2.68 Å).", "It has a moment of 0.36 μB.", "The final run's finer k-points raised the swap's energy by 0.09 eV, which is included. A learned potential (PET-OMat) gave DFT its first guesses, and found no other low minimum by pushing the atoms around this pair, leaving aside any in which it goes back. Also relaxed: La–Sr2 (3.85 Å), 0.07 eV higher; La–Sr3 (3.84 Å), 0.08 eV higher; La–Sr1 (3.87 Å), 0.10 eV higher. Further pairs were relaxed only with that potential, which puts Cu2–La (3.22 Å), Cu1–La (3.22 Å), Cu2–Sr3 (3.22 Å) and 5 more higher, though it can misrank them.", "The remaining notes are on the crystal's structure and ground state.", "By the formula's charges, there are holes on its Cu or its anions, which r²SCAN may spread too far. So the real crystal may have moments or a gap, as most other salts with such holes do in our calculations."]}, "run_times": {"this_property": ["The learned potential PET-OMat, relaxations of a supercell with an antisite pair (84 atoms, 12 defect positions): 60 s on 16 vCPUs (AMD EPYC).", "r²SCAN relaxation in a fixed cell, 10 runs (84 atoms, 16 k-points): from 34 s (5 steps) to 7.7 min (spin-polarised, 9 steps) on 16 vCPUs, summing to 22 min.", "r²SCAN single point, 15 runs: from 39 s (14 atoms, 864 k-points) to 16 min (84 atoms, 144 k-points, spin-polarised) on 16 vCPUs, summing to 90 min.", "r²SCAN single point (14 atoms, 96 k-points): 19 s on 4 vCPUs (Intel Xeon).", "r²SCAN single point, 2 runs (84 atoms, 144 k-points, spin-polarised): 12 min each on 32 vCPUs.", "r²SCAN single point, with its SCF unconverged, 2 runs (84 atoms, 16 k-points, spin-polarised): 17 min each on 16 vCPUs.", "r²SCAN single point, 2 runs (84 atoms, 16 k-points, spin-polarised): 13 to 19 min each on 32 vCPUs.", "Together these used 69 vCPU-hours.", "Its runs, timed or not, include those on the perfect crystal."]}}